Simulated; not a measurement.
{"formula": "Rb3ReF8", "space_group": "P6_3mc", "property": "magnetic ordering temperature, exchange couplings and magnons", "method": {"name": "r²SCAN fit to collinear orders' energies, with a classical Monte Carlo", "program": "The DFT code and UppASD 6.0.2", "known_error": "On insulators in our tests, it came within a quarter of the measured ordering temperature for 8 of 17, and was mostly too high."}, "notes": ["These values belong to the calculated collinear order, which may well not be the real one, and another order would have others.", "The couplings are from the energies of collinear orders, with the relaxed crystal held. 10 runs were made, in cells of up to 48 atoms. The k-meshes have 12 to 36 points.", "The model leaves out anisotropy, which can hold a collinear order against a small gain.", "The Curie–Weiss temperature is much rougher than an ordering temperature, and can have the wrong sign where couplings compete.", "A coupling's neighbours are the number of such pairs that an atom of its first site has, on average.", "With the same couplings, quantum spins S would have mean-field and Curie–Weiss temperatures (S + 1)/S times as large as these classical ones.", "The values leave out spin–orbit coupling.", "The remaining notes are on the crystal's structure and ground state.", "With spin–orbit coupling a gap in r²SCAN is usually too narrow, so it needn't be nearer the real one than the gap without.", "The magnetic orders were compared without spin–orbit coupling, which is strong on Re, and can change which is lowest.", "r²SCAN can choose the wrong magnetic order, or give one to a crystal that really has none."], "caution": "The crystal's structure or ground state is in some doubt; see the notes after the results.", "structure": {"cell": {"a": 8.535, "c": 6.55}, "sites": [["Rb", "6c", 0.1559, 0.8441, 0], ["Re", "2b", "1/3", "2/3", 0.4924], ["F", "2a", 0, 0, 0.2551], ["F", "2b", "1/3", "2/3", 0.7895], ["F", "6c", 0.2059, 0.7941, 0.5758], ["F", "6c", 0.4345, 0.5655, 0.3045]], "relaxed_in": "r²SCAN", "starting_structure": "a guess, made by putting other elements into another crystal's structure, and relaxing or resizing it with learned potentials"}, "values": {"curie_temperature_K": null, "mean_field_temperature_K": null, "curie_weiss_temperature_K": 0.015, "model_keeps_the_order": false, "magnon_bandwidth_meV": null, "mean_spins_with_what_they_induce_μB": {"Re": 2.0}, "chief_couplings": [{"pair": "Re–Re", "distance_Å": 5.92, "neighbours": 6, "J_meV": 0.01}, {"pair": "Re–Re", "distance_Å": 6.55, "neighbours": 2, "J_meV": -0.01}, {"pair": "Re–Re", "distance_Å": 8.53, "neighbours": 6, "J_meV": -0.01}]}, "ground_state": {"method": "r²SCAN", "program": "dft", "energy_above_hull_meV_per_atom": 0, "magnetic_order": "ferromagnetic", "kind_of_order_is_decided_in_this_method": false}, "notes_on_the_results": {"notes": ["They are fitted to E = −Σ J e·e over pairs of unit vectors, so a positive J favours parallel spins. There are 3 couplings, out to 8.5 Å, which take in those of longer bonds. The fit misses the energies by 0.00 meV per spin, where those energies span 0.11 meV per spin.", "All of one atom's couplings add up to: Re 0.00 meV.", "Cooled in UppASD, the model ends in a spiral with a period of about 9.2 Å, 0.03 meV per spin below this order. That gain is 93.1% of the cooled state's energy. In that state the Re–Re pairs at 5.92 Å that are parallel in this order have a mean cosine of 0.00, and the Re–Re pairs at 8.53 Å that are parallel in this order have a mean cosine of −0.50.", "In a classical Monte Carlo (UppASD) the cooled state orders at 0.10 K, against 0.21 K in mean field. Since that state isn't the collinear order that was calculated, neither of its temperatures is given as a value.", "The remaining notes are on the crystal's structure and ground state.", "Learned potentials relaxed some other structures of this formula and put them higher, and DFT didn't calculate them, so one may still be lower.", "The magnetic order is undecided, since the lowest states are too close to rank with confidence.", "Without a U, the gap in r²SCAN of a compound with moments on an open d shell can be several times too narrow."]}, "run_times": {"this_property": ["r²SCAN single point, 8 runs (48 atoms, spin-polarised): from 17 s (12 k-points) to 40 s (18 k-points) on 16 vCPUs, summing to 3.7 min.", "r²SCAN single point, 2 runs (24 atoms, 36 k-points, spin-polarised): 18 to 21 s each on 4 vCPUs (AMD EPYC).", "UppASD, classical Heisenberg Monte Carlo temperature scan with the model's ground state (2 spins and 14 couplings per cell, supercells of some thousands of spins): 17 s on 16 vCPUs (Intel Xeon).", "Together these used 66 vCPU-minutes."]}}